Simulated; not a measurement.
{"series": "The slip by 1/3[-1 2 -1 0] on (1 0 -1 0), between its closer planes in hexagonal-diamond crystals", "what_changes": "the crystal", "about": "These values are gathered from the members' own records, and the series may have further members that aren't given here. A pair of members is compared in the methods that have both. The methods disagree on it if two put it in opposite orders, each by more than any stated margin, and it's otherwise too close to tell if one is within that margin. Signs are counted likewise. A percentage is null where the mean size is within the margin. Agreement between methods doesn't show that they're right.", "quantities": [{"quantity": "the highest energy on the straight path, in mJ/m²", "methods_and_checks": ["r²SCAN relaxed a member in the DFT code, with plane waves and PAW, and any other functional is a single point on that structure, scaled to its own volume but for HSE06 and TASK. The energy of slip hasn't been checked against measurements."], "members": [{"member": "Si", "r2SCAN": 2263.0, "HSE06": 2391.0, "PBEsol": 2172.0, "LDA": 2205.0}, {"member": "Ge", "note": "In HSE06 the DFT code warned of gap_may_close. That is a numerical caution on a cell with little or no gap, and not a finding.", "r2SCAN": 1952.0, "HSE06": 2045.0, "PBEsol": 1847.0, "LDA": 1913.0}], "agreement": {"margin": 5.0, "all methods": {"on_each_member's_sign": {"agree": 2, "disagree": 0}, "on_each_pair's_order": {"agree": 1, "disagree": 0}}, "HSE06 against r2SCAN": {"on_each_member's_sign": {"agree": 2, "disagree": 0}, "on_each_pair's_order": {"agree": 1, "disagree": 0}, "mean_difference": 110.0, "mean_absolute_difference_as_percent_of_the_mean_size": 5.2, "mean_absolute_difference_in_changes_between_members_as_percent_of_their_mean_size": 11.3}, "PBEsol against r2SCAN": {"on_each_member's_sign": {"agree": 2, "disagree": 0}, "on_each_pair's_order": {"agree": 1, "disagree": 0}, "mean_difference": -98.0, "mean_absolute_difference_as_percent_of_the_mean_size": 4.7, "mean_absolute_difference_in_changes_between_members_as_percent_of_their_mean_size": 4.5}, "LDA against r2SCAN": {"on_each_member's_sign": {"agree": 2, "disagree": 0}, "on_each_pair's_order": {"agree": 1, "disagree": 0}, "mean_difference": -48.5, "mean_absolute_difference_as_percent_of_the_mean_size": 2.3, "mean_absolute_difference_in_changes_between_members_as_percent_of_their_mean_size": 6.1}}}, {"quantity": "the highest energy on the path that relaxes sideways, in mJ/m²", "methods_and_checks": ["r²SCAN relaxed a member in the DFT code, with plane waves and PAW, and any other functional is a single point on that structure, scaled to its own volume but for HSE06 and TASK. The energy of slip hasn't been checked against measurements."], "members": [{"member": "Si", "r2SCAN": 2043.0, "HSE06": 2156.0, "PBEsol": 1993.0, "LDA": 2024.0}, {"member": "Ge", "note": "In HSE06 the DFT code warned of gap_may_close. That is a numerical caution on a cell with little or no gap, and not a finding.", "r2SCAN": 1755.0, "HSE06": 1841.0, "PBEsol": 1691.0, "LDA": 1754.0}], "agreement": {"margin": 5.0, "all methods": {"on_each_member's_sign": {"agree": 2, "disagree": 0}, "on_each_pair's_order": {"agree": 1, "disagree": 0}}, "HSE06 against r2SCAN": {"on_each_member's_sign": {"agree": 2, "disagree": 0}, "on_each_pair's_order": {"agree": 1, "disagree": 0}, "mean_difference": 99.5, "mean_absolute_difference_as_percent_of_the_mean_size": 5.2, "mean_absolute_difference_in_changes_between_members_as_percent_of_their_mean_size": 9.4}, "PBEsol against r2SCAN": {"on_each_member's_sign": {"agree": 2, "disagree": 0}, "on_each_pair's_order": {"agree": 1, "disagree": 0}, "mean_difference": -57.0, "mean_absolute_difference_as_percent_of_the_mean_size": 3.0, "mean_absolute_difference_in_changes_between_members_as_percent_of_their_mean_size": 4.9}, "LDA against r2SCAN": {"on_each_member's_sign": {"agree": 2, "disagree": 0}, "on_each_pair's_order": {"agree": 1, "disagree": 0}, "mean_difference": -10.0, "mean_absolute_difference_as_percent_of_the_mean_size": 0.5, "mean_absolute_difference_in_changes_between_members_as_percent_of_their_mean_size": 6.2}}}]}